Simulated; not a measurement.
{"series": "Wet etching by F⁻, with 2 further water molecules: M(OH)₃–OM(OH)₃", "what_changes": "the element M", "about": "These values are gathered from the members' own records, and the series may have further members that aren't given here. A pair of members is compared in the methods that have both. The methods disagree on it if two put it in opposite orders, each by more than any stated margin, and it's otherwise too close to tell if one is within that margin. Signs are counted likewise. A percentage is null where the mean size is within the margin. Agreement between methods doesn't show that they're right.", "quantities": [{"quantity": "the free-energy barrier at 25 °C, in kJ/mol, as the largest rise from the separate reactants, their complex or an intermediate", "methods_and_checks": ["Each cluster is a free molecule, whose name gives the bond that breaks after a dash, or as atoms 1 and 2 of its SMILES, and one step's rate isn't a film's etch rate. The functionals' values are def2-TZVPD single points by PySCF 2.15.1, in SMD water unless another continuum is named, on B3LYP-D4's structures, which a learned potential proposed, and with B3LYP-D4's vibrations. Any CCSD(T) is Psi4 1.11's DLPNO, with MP2's correction to the basis limit and ωB97M-V's solvation. The separate reactants are the cluster alone, and the etchant with its waters, each at 1 mol/L but for water, which is pure. Every method's barrier is along the path whose top is the lowest found by ωB97M-V, though it may start from a minimum beside that path, and every method's highest free energy is on that same path, which needn't be the lowest by the other methods. These calculations missed their check against measurements. ωB97M-V's barriers are 13 kJ/mol (17%) off on average for molecules in water, and order 49 of 53 clearly different pairs rightly, but its differences are about as far off as the measured ones are large. Against films' etch rates it's 27 kJ/mol (30%) off for Si, Ge and their compounds, and 44 (54%) too low for metals' oxides. It orders only 24 of 35 clear pairs of films rightly, and wrongly makes nitride faster than silica in dilute HF, and Ge slower than Si in H₂O₂.", {"for": ["Sn(OH)₃–OSn(OH)₃", "Ti(OH)₃–OTi(OH)₃", "Zr(OH)₃–OZr(OH)₃", "Hf(OH)₃–OHf(OH)₃"], "about": "A metal starts with at most four neighbours here, fewer than it has in many solids, and so may react far more easily than its film. Its levels include its uptake of water, which is taken to be fast, so they aren't like for like with a nonmetal's. It can take up only the case's own few waters, which it shares with any second metal, so it may still have too few."}], "members": [{"member": "Si(OH)₃–OSi(OH)₃", "note": "Associative.", "ωB97M-V": 55.5, "PBE0-D3(BJ)": 65.9, "r²SCAN-D4": 60.4, "LC-ωPBE-D3(BJ)": 64.1, "CCSD(T)": 54.0, "ωB97M-V in C-PCM": 56.2}, {"member": "Ge(OH)₃–OGe(OH)₃", "note": "Associative.", "ωB97M-V": 57.6, "PBE0-D3(BJ)": 53.0, "r²SCAN-D4": 52.6, "LC-ωPBE-D3(BJ)": 57.4, "ωB97M-V in C-PCM": 58.2}, {"member": "Sn(OH)₃–OSn(OH)₃", "note": "Binding first.", "ωB97M-V": 44.8, "PBE0-D3(BJ)": 40.9, "r²SCAN-D4": 44.4, "LC-ωPBE-D3(BJ)": 43.5, "ωB97M-V in C-PCM": 48.9}, {"member": "Ti(OH)₃–OTi(OH)₃", "note": "Binding first.", "ωB97M-V": 41.4, "PBE0-D3(BJ)": 37.8, "r²SCAN-D4": 37.1, "LC-ωPBE-D3(BJ)": 40.9, "ωB97M-V in C-PCM": 36.3}, {"member": "Zr(OH)₃–OZr(OH)₃", "note": "Binding first.", "ωB97M-V": 53.6, "PBE0-D3(BJ)": 46.0, "r²SCAN-D4": 49.1, "LC-ωPBE-D3(BJ)": 52.9, "ωB97M-V in C-PCM": 77.6}, {"member": "Hf(OH)₃–OHf(OH)₃", "note": "Binding first.", "ωB97M-V": 56.3, "PBE0-D3(BJ)": 47.9, "r²SCAN-D4": 48.8, "LC-ωPBE-D3(BJ)": 55.2, "ωB97M-V in C-PCM": 64.3}], "agreement": {"margin": 4.0, "all methods": {"on_each_member's_sign": {"agree": 6, "disagree": 0}, "on_each_pair's_order": {"agree": 8, "disagree": 4, "too_close_to_tell": 3}}, "PBE0-D3(BJ) against ωB97M-V": {"on_each_member's_sign": {"agree": 6, "disagree": 0}, "on_each_pair's_order": {"agree": 8, "disagree": 0, "too_close_to_tell": 7}, "mean_difference": -2.95, "mean_absolute_difference_as_percent_of_the_mean_size": 12.5, "mean_absolute_difference_in_changes_between_members_as_percent_of_their_mean_size": 90.9}, "r²SCAN-D4 against ωB97M-V": {"on_each_member's_sign": {"agree": 6, "disagree": 0}, "on_each_pair's_order": {"agree": 8, "disagree": 0, "too_close_to_tell": 7}, "mean_difference": -2.8, "mean_absolute_difference_as_percent_of_the_mean_size": 8.6, "mean_absolute_difference_in_changes_between_members_as_percent_of_their_mean_size": 64.7}, "LC-ωPBE-D3(BJ) against ωB97M-V": {"on_each_member's_sign": {"agree": 6, "disagree": 0}, "on_each_pair's_order": {"agree": 8, "disagree": 0, "too_close_to_tell": 7}, "mean_difference": 0.8, "mean_absolute_difference_as_percent_of_the_mean_size": 4.0, "mean_absolute_difference_in_changes_between_members_as_percent_of_their_mean_size": 44.6}, "ωB97M-V in C-PCM against ωB97M-V": {"on_each_member's_sign": {"agree": 6, "disagree": 0}, "on_each_pair's_order": {"agree": 8, "disagree": 0, "too_close_to_tell": 7}, "mean_difference": 5.38, "mean_absolute_difference_as_percent_of_the_mean_size": 13.7, "mean_absolute_difference_in_changes_between_members_as_percent_of_their_mean_size": 145.7}}}, {"quantity": "the path's highest free energy above the separate reactants at 25 °C, in kJ/mol", "methods_and_checks": ["Each cluster is a free molecule, whose name gives the bond that breaks after a dash, or as atoms 1 and 2 of its SMILES, and one step's rate isn't a film's etch rate. The functionals' values are def2-TZVPD single points by PySCF 2.15.1, in SMD water unless another continuum is named, on B3LYP-D4's structures, which a learned potential proposed, and with B3LYP-D4's vibrations. Any CCSD(T) is Psi4 1.11's DLPNO, with MP2's correction to the basis limit and ωB97M-V's solvation. The separate reactants are the cluster alone, and the etchant with its waters, each at 1 mol/L but for water, which is pure. Every method's barrier is along the path whose top is the lowest found by ωB97M-V, though it may start from a minimum beside that path, and every method's highest free energy is on that same path, which needn't be the lowest by the other methods. These calculations missed their check against measurements. ωB97M-V's barriers are 13 kJ/mol (17%) off on average for molecules in water, and order 49 of 53 clearly different pairs rightly, but its differences are about as far off as the measured ones are large. Against films' etch rates it's 27 kJ/mol (30%) off for Si, Ge and their compounds, and 44 (54%) too low for metals' oxides. It orders only 24 of 35 clear pairs of films rightly, and wrongly makes nitride faster than silica in dilute HF, and Ge slower than Si in H₂O₂.", {"for": ["Sn(OH)₃–OSn(OH)₃", "Ti(OH)₃–OTi(OH)₃", "Zr(OH)₃–OZr(OH)₃", "Hf(OH)₃–OHf(OH)₃"], "about": "A metal starts with at most four neighbours here, fewer than it has in many solids, and so may react far more easily than its film. Its levels include its uptake of water, which is taken to be fast, so they aren't like for like with a nonmetal's. It can take up only the case's own few waters, which it shares with any second metal, so it may still have too few."}], "members": [{"member": "Si(OH)₃–OSi(OH)₃", "ωB97M-V": 35.2, "PBE0-D3(BJ)": 38.2, "r²SCAN-D4": 28.0, "LC-ωPBE-D3(BJ)": 48.2, "CCSD(T)": 36.3, "ωB97M-V in C-PCM": 29.3}, {"member": "Ge(OH)₃–OGe(OH)₃", "ωB97M-V": 37.5, "PBE0-D3(BJ)": 37.1, "r²SCAN-D4": 23.9, "LC-ωPBE-D3(BJ)": 48.3, "ωB97M-V in C-PCM": 24.7}, {"member": "Sn(OH)₃–OSn(OH)₃", "ωB97M-V": -53.5, "PBE0-D3(BJ)": -40.8, "r²SCAN-D4": -62.9, "LC-ωPBE-D3(BJ)": -44.4, "ωB97M-V in C-PCM": -74.8}, {"member": "Ti(OH)₃–OTi(OH)₃", "ωB97M-V": 10.6, "PBE0-D3(BJ)": 10.2, "r²SCAN-D4": 1.0, "LC-ωPBE-D3(BJ)": 13.8, "ωB97M-V in C-PCM": -4.0}, {"member": "Zr(OH)₃–OZr(OH)₃", "ωB97M-V": -23.7, "PBE0-D3(BJ)": -9.8, "r²SCAN-D4": -26.8, "LC-ωPBE-D3(BJ)": -16.0, "ωB97M-V in C-PCM": -60.9}, {"member": "Hf(OH)₃–OHf(OH)₃", "ωB97M-V": -31.9, "PBE0-D3(BJ)": -13.3, "r²SCAN-D4": -33.3, "LC-ωPBE-D3(BJ)": -21.6, "ωB97M-V in C-PCM": -74.3}], "agreement": {"margin": 4.0, "all methods": {"on_each_member's_sign": {"agree": 5, "disagree": 0, "too_close_to_tell": 1}, "on_each_pair's_order": {"agree": 12, "disagree": 0, "too_close_to_tell": 3}}, "PBE0-D3(BJ) against ωB97M-V": {"on_each_member's_sign": {"agree": 6, "disagree": 0}, "on_each_pair's_order": {"agree": 13, "disagree": 0, "too_close_to_tell": 2}, "mean_difference": 7.9, "mean_absolute_difference_as_percent_of_the_mean_size": 25.5, "mean_absolute_difference_in_changes_between_members_as_percent_of_their_mean_size": 21.4}, "r²SCAN-D4 against ωB97M-V": {"on_each_member's_sign": {"agree": 5, "disagree": 0, "too_close_to_tell": 1}, "on_each_pair's_order": {"agree": 14, "disagree": 0, "too_close_to_tell": 1}, "mean_difference": -7.38, "mean_absolute_difference_as_percent_of_the_mean_size": 23.0, "mean_absolute_difference_in_changes_between_members_as_percent_of_their_mean_size": 12.0}, "LC-ωPBE-D3(BJ) against ωB97M-V": {"on_each_member's_sign": {"agree": 6, "disagree": 0}, "on_each_pair's_order": {"agree": 14, "disagree": 0, "too_close_to_tell": 1}, "mean_difference": 9.02, "mean_absolute_difference_as_percent_of_the_mean_size": 28.1, "mean_absolute_difference_in_changes_between_members_as_percent_of_their_mean_size": 8.6}, "ωB97M-V in C-PCM against ωB97M-V": {"on_each_member's_sign": {"agree": 5, "disagree": 0, "too_close_to_tell": 1}, "on_each_pair's_order": {"agree": 13, "disagree": 0, "too_close_to_tell": 2}, "mean_difference": -22.4, "mean_absolute_difference_as_percent_of_the_mean_size": 69.8, "mean_absolute_difference_in_changes_between_members_as_percent_of_their_mean_size": 38.0}}}]}